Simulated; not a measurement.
{"property": "local vibrational modes of a defect", "host": "cubic BN", "formula": "BN", "defect": "C on a site of B paired with O on a site of N", "symbol": "C_B–O_N", "charge": "0", "space_group_of_the_host": "F-43m", "series": ["Local modes of C on a site of B paired with another defect, in cubic BN", "Local modes of C_B–O_N in cubic BN, by charge", "Local modes of C_B–O_N(0) across hosts"], "method": "Every value is calculated by DFT, and not measured, in the plane-wave PAW program VASP 6.6.1, and is in the meta-GGA r²SCAN unless it's under another method's name. The cell has 216 sites, on the lattice of r²SCAN in our DFT code, with one mean-value k-point, a cutoff of 500 eV and the PAW files B_GW, C_GW_new, N_GW_new and O_GW_new. Each run began with a rough one in PBEsol. The form and spin that it starts from were the lowest at this charge in HSE06, in a search of many sites, shapes and spins in our DFT code, on an earlier build, in which this charge is stable for some Fermi levels. That leaves out states whose carrier spreads into the host's bands. Such a search misses a lower form in about 4% of cases. r²SCAN relaxed that start, and moved each light atom (C#2 and O#1) by ±0.02 Å along three axes. The other force constants began as the perfect supercell's in r²SCAN, with guessed springs for new bonds. Those that a local mode needs were then calculated, by further moves along it, until at least 95% of it lay along calculated moves. That analysis is by our own code. To compare methods, r²SCAN, the screened hybrid HSE06 and the GGAs PBEsol and RPBE were each set to relax the defect in a cell of 96 sites with one k-point, and to move one light atom there along its stiffest axis. All keep that one lattice. Each method's own would change its values. There is no dispersion term, spin–orbit coupling, temperature or zero-point expansion of the lattice.", "lab_check": "For modes of heavier atoms, r²SCAN passed a check against 45 measured lines in semiconductors, with none in an oxide. It found no mode for one. Its harmonic values of the rest were 2.0% off on average and 9% at worst, and its changes between defects in one host were 8% off, with the right sign in 269 of the 270 that were over 3%. HSE06 was about 2% off, and PBEsol and RPBE 3 to 4% too low. Over both H and heavier atoms, 45 isotope shifts were 4.6% off. Most of the measured lines were read in abstracts, reviews and tables, and no mode in a gap of the host's bands was among them.", "known_error": "Most defects' modes in such crystals differ by under 3% between this cell and a smaller one. But among those for which the smaller was given up, as here, they differed by up to 15%, and no cell larger than this one was tried. Harder PAW files at 950 eV changed 115 defects' modes by 0.5% on average and 7% at most. Moving every atom changed three defects' by at most 0.2%. A mode near a band's edge can count as local in one cell and not in another, and one can be missed if it's weakly localised, above all in a gap, or if it lies mostly on a displaced neighbour. Under 1,000 cm⁻¹ HSE06's values, which come from its forces, are now and then rough. ", "definitions": "A local mode here lies outside the perfect crystal's phonon bands (over 1% above their top, or in a gap and 2.5% clear of them), and has at least 30% of its kinetic energy on the light atoms and their neighbours. The defect's other atoms may have modes of their own, which are given apart, and only where they were calculated and lie over 2% above the bands. The point group is that of the atoms within about 3 Å of the defect, to 0.05 Å. Modes that it makes degenerate are given as one, at their mean, since the cell's shape and its k-points can split them, and can lower the point group too. Wavenumbers are harmonic unless they're called anharmonic, and are for each element's commonest isotope. Whether a mode shows in infrared absorption or Raman scattering isn't calculated. A light atom's force constants and own wavenumbers are with every other atom held, along its three principal axes, and aren't lines of a spectrum. Its quartiles are those of the wavenumbers among which its kinetic energy along that axis is shared once all atoms move. Inside the host's bands these are rough, since they rest mostly on the perfect crystal's force constants, and are no sharp lines. A small v is a vacancy.", "notes": ["A smaller cell, of 96 sites, was tried first and given up. A light atom's bond came out 1.0% off the search's."], "structure_in_r²SCAN": {"shape": "One O lies 0.31 Å from a 4-fold site of N, with 3 B at 1.51 Å. One C lies 0.40 Å from a 4-fold site of B, with 3 N at 1.46 to 1.47 Å. Those two atoms are 2.28 Å apart.", "point_group": "C3v", "atoms_Å": {"O#1": "0.000 0.000 0.000", "C#2": "1.316 -1.313 1.312", "N#3": "2.017 -2.015 0.236", "N#4": "2.017 -0.236 2.015", "N#5": "0.238 -2.014 2.014", "B#6": "-0.761 -1.052 -0.763", "B#7": "-0.761 0.763 1.052", "B#8": "1.054 0.762 -0.762"}, "largest_force_left_eV/Å": 0.009}, "electrons_in_r²SCAN": {"net_spin_μB": 0, "least_gap_within_one_spin_at_the_k_point_eV": 1.88, "energies_of_other_net_spins_above_it_unrelaxed_with_96_sites_and_one_k_point_eV": {"2 μB": 2.03}}, "top_of_the_host's_phonon_bands_in_r²SCAN": "1312 cm⁻¹, from the force constants of a perfect cell of 216 sites. Those lack the long-range field of the longest longitudinal optical waves, which may lie higher, or in a gap. Without that field a gap among the optical bands can also close, and a mode in it then isn't listed.", "local_modes": "In r²SCAN none was found about C#2 and O#1, whose motion is shared among the host's own modes, or only weakly localised.", "light_atoms_in_r²SCAN": [{"atom": "C#2", "neighbours_Å": {"N#4": 1.464, "N#3": 1.464, "N#5": 1.465}, "principal_axes": [{"axis": "0.00 0.71 0.70", "force_constant_eV/Å²": 46.0, "own_wavenumber_cm⁻¹": 1021, "quartiles_cm⁻¹": [630, 1200, 1220]}, {"axis": "0.82 0.40 -0.41", "force_constant_eV/Å²": 45.7, "own_wavenumber_cm⁻¹": 1017, "quartiles_cm⁻¹": [630, 1190, 1220]}, {"axis": "-0.57 0.58 -0.58", "force_constant_eV/Å²": 11.4, "own_wavenumber_cm⁻¹": 508, "quartiles_cm⁻¹": [210, 340, 680]}]}, {"atom": "O#1", "neighbours_Å": {"B#7": 1.506, "B#6": 1.506, "B#8": 1.508}, "principal_axes": [{"axis": "0.03 -0.69 -0.72", "force_constant_eV/Å²": 31.7, "own_wavenumber_cm⁻¹": 734, "quartiles_cm⁻¹": [530, 760, 860]}, {"axis": "0.82 0.43 -0.38", "force_constant_eV/Å²": 31.5, "own_wavenumber_cm⁻¹": 732, "quartiles_cm⁻¹": [530, 760, 840]}, {"axis": "0.57 -0.58 0.58", "force_constant_eV/Å²": 22.5, "own_wavenumber_cm⁻¹": 619, "quartiles_cm⁻¹": [210, 680, 750]}]}], "own_wavenumber_of_C#2_along_its_stiffest_axis": {"by_method_with_96_sites_and_one_k_point_cm⁻¹": {"r²SCAN": 1036, "HSE06": 1065, "PBEsol": 1042, "RPBE": 1041}, "methods'_range_as_%_of_their_mean": 2.8}, "bonds_by_method_with_96_sites_and_one_k_point_Å": {"mean from C#2 to N#4, N#3 and N#5": {"r²SCAN": 1.465, "HSE06": 1.464, "PBEsol": 1.461, "RPBE": 1.466}, "mean from O#1 to B#7, B#6 and B#8": {"r²SCAN": 1.518, "HSE06": 1.519, "PBEsol": 1.525, "RPBE": 1.53}}, "host_crystal": {"primitive_cell_Å": ["1.8049 -1.8049 0.0000", "-1.8049 0.0000 -1.8049", "1.8049 1.8049 0.0000"], "supercell_matrices": {"216 sites": [[-3, 0, 3], [-3, 0, -3], [-3, -6, -3]], "96 sites": [[2, -2, 0], [4, 3, 3], [-2, 1, 3]]}}, "run_times": ["r²SCAN relaxation, force constants and local modes, in VASP, in the small cell (96 atoms): 918 s on 16 vCPUs (Intel Xeon).", "r²SCAN relaxation, force constants and local modes, in VASP, in the main cell (216 atoms): 3,176 s on 16 vCPUs (AMD EPYC).", "r²SCAN relaxation and displacements, in VASP, in the small cell (96 atoms): 369 s on 16 vCPUs (Intel Xeon).", "HSE06 relaxation and displacements, in VASP, in the small cell (96 atoms): 996 s on 16 vCPUs (Intel Xeon).", "PBEsol relaxation and displacements, in VASP, in the small cell (96 atoms): 146 s on 16 vCPUs (Intel Xeon).", "RPBE relaxation and displacements, in VASP, in the small cell (96 atoms): 124 s on 16 vCPUs (AMD EPYC).", "r²SCAN single point at another spin, in VASP, in the small cell (96 atoms): 75 s on 16 vCPUs (Intel Xeon)."]}